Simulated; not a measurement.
{"material": "I4₁/amd Mo₂N(001) on Fm-3m HfO₂(111)", "family": "metals on semiconductors and insulators", "design": {"substrate": "HfO2 Fm-3m", "film": "Mo2N", "fit": 1}, "method": "One abrupt interface between two stoichiometric slabs in vacuum, at 0 K, with the film strained to the substrate. Indices are on the axes of each space group's standard setting. Each crystal was relaxed beforehand in r²SCAN+rVV10 in VASP. The learned potential PET-MAD ranked its faces and endings, and with D3 chose the arrangement, and but for magnetic metals and some other magnets set the film's thinning and inner displacements and each slab's far face, which DFT holds as they are. r²SCAN+rVV10 in our DFT code (PAW, 480 eV, dipole correction) relaxed up to 6 Å on each side of the interface, and the same atoms of each slab alone, for up to three pairs of endings. The values are those of the pair with the highest work of separation less the cost of its two cuts, which is the potential's less what the bare slabs gain in DFT. Band edges are those of the unstrained bulk crystals in HSE06, plus any spin–orbit shift from r²SCAN in VASP, lined up by the atoms' potentials in each slab's middle, and followed to the interface along any field there.", "check_against_measurements": {"summary": "The barriers were compared with published measurements on 249 pairs, whatever face was measured and with a pair's two barriers related by its measured gap, and were 0.45 eV off for electrons and 0.53 for holes (root mean square), with the largest misses on wide gaps. Their differences between two substrates under one metal beat predicting none, though for electrons only narrowly without the gaps of over 5 eV, but those between two metals on one substrate didn't: they were 0.44 eV off against 0.38, though 70% of those measured at 0.2 eV or more had the right sign. The works were compared with those of 62 pairs, mostly from liquid drops on ceramics or glass and then raised by 28% (the median by which the solid metals' calculated surface energies exceed their liquids' measured surface tensions), and were 0.76 J/m² too high on average, most of all on nitrides, SiC and diamond, and their differences were worse than predicting none (1.04 against 0.54 J/m²). The dipole is unchecked. Where two metals' barriers were calculated to differ by 0.65 eV or more, the measured difference was typically a third of that, so a ranking of metals is the calculation's, and may not hold in real contacts. The 25 electron barriers that were calculated at 0.6 eV or less, with 1.5 eV or more for holes, were 0.5 eV too low on average. About a fifth of the library was added after this comparison: most of its magnets, ordered alloys and semimetals, every crystal of over 24 atoms, and those with Pr, Nd or a noble gas. Eleven electron barriers with those metals, seven of them Cr's, were then 0.77 eV off, or 0.43 without Cr on BN, which was 2.2 eV too low. Three more were stopped unfinished.", "properties": {"electron barrier": {"bar": "missed, with an error in a change of substrate of 0.63 eV, against a bar of 0.40 and 1.31 for predicting no change", "least_change_taken_as_resolved": "0.65 eV"}, "hole barrier": {"bar": "missed, with an error in a change of substrate of 0.80 eV, against a bar of 0.40 and 1.71 for predicting no change", "least_change_taken_as_resolved": "0.8 eV"}}, "failed": {"a barrier's change between two metals on one substrate": "an error of 0.44 eV, against a bar of 0.40 and 0.38 for predicting no change", "work of separation": "an error in a change of 1.04 J/m², against a bar of 0.45 and 0.54 for predicting no change"}}, "known_limit": "Against measurements of liquid metals on crystals with a gap, this method's works of separation did worse than predicting no change. They are those of ideal, clean faces, and can be many times the measured ones, above all on diamond, SiC and nitrides. Our DFT code often warns that a k-mesh, which is shifted off Γ, lacks the crystal's symmetry. For 107 bulk crystals with that warning, the HSE06 gaps were within 0.1 eV of VASP's. Its effect on the slabs is untested.", "warnings": ["Nothing tests how far the two crystals would react in time, or whether this interface could be grown. Other faces, endings or oxygen contents can give very different values."], "substrate": {"formula": "HfO2", "space_group": "Fm-3m", "lattice_lengths_A": [5.038, 5.038, 5.038], "face": "(111)", "cells_in_the_ending": 1, "outer_planes_before_relaxing": "O, Hf at 0.7 Å, O at 1.5 Å, O at 2.9 Å", "on_the_relaxed_bare_face": "each element's outermost atom lies at a depth of 0.0 Å for O and 0.8 Å for Hf", "hse06_gap_eV": 5.43, "r2scan_rvv10_gap_without_spin_orbit_coupling_eV": 4.29, "spin_orbit_coupling_included": true, "bare_ionisation_energy_eV": 7.87, "bare_electron_affinity_eV": 2.44}, "film": {"formula": "Mo2N", "space_group": "I4_1/amd", "lattice_lengths_A": [4.255, 4.255, 7.913], "face": "(001)", "cells_in_the_ending": 1, "outer_planes_before_relaxing": "Mo₂N, Mo₂N at 2.1 Å", "on_the_relaxed_bare_face": "each element's outermost atom lies at a depth of 0.0 Å for N and 0.3 Å for Mo", "note": "The lattice lengths are the unstrained crystal's, and the bare levels the strained film's.", "bare_work_function_eV": 3.75}, "fit": "3 cells of Mo₂N(001) on 5 of HfO₂(111), with [110] along [1-21], in 55.0 Å² and 159 atoms; the film is strained by +2.5% and −1.3% in the plane and −0.4% along its normal", "values": {"electron_barrier_eV": 1.41, "hole_barrier_eV": 4.02, "work_of_separation_J_per_m2": 1.86, "shortest_distance_across_A": 2.14, "interface_dipole_eV": -0.1}, "standard_errors": {}, "definitions": {"electron_barrier_eV": "The substrate's conduction edge less the Fermi level.", "hole_barrier_eV": "The Fermi level less the substrate's valence edge.", "work_of_separation_J_per_m2": "The energy to part the interface into two relaxed slabs, with the film still strained.", "shortest_distance_across_A": "The shortest distance between an atom of the substrate and one of the film.", "interface_dipole_eV": "How far joining raises the film's levels against the substrate's, from where a common vacuum level puts them."}, "search": ["the learned potential PET-MAD, with D3's dispersion, relaxed 32 placings, and has a work of separation of 2.17 J/m² for this one", "HfO₂ ends, before relaxing and in one cell of its face, in O, Hf at 0.7 Å, O at 1.5 Å, O at 2.9 Å", "Mo₂N ends, before relaxing and in one cell of its face, in Mo₂N, Mo₂N at 2.1 Å"], "other_endings": [], "bonding": "shortest distance across 2.14 Å (Mo–O, the film's atom first); contacts within 1.17 times their covalent radii and 0.7 Å of both atoms' shortest: Mo–O 10.9 per nm² at 2.14–2.24 Å, N–Hf 3.6 per nm² at 2.53–2.69 Å", "structure": {"cell_A": [[0.0, 6.17, 0.0], [-8.906, -3.085, 0.0], [0.0, 0.0, 44.8]], "symbols": "O Hf O O Hf O O Hf O O Hf O O Hf O O Hf O O Hf O O Hf O O Hf O O Hf O O Hf O O Hf O O Hf O O Hf O O Hf O O Hf O O Hf O O Hf O O Hf O O Hf O O Hf O O Hf O O Hf O O Hf O O Hf O O Hf O O Hf O O Hf O O Hf O O Hf O O Hf O O Hf O O Hf O O Hf O O Hf O Mo N Mo Mo N Mo Mo N Mo Mo N Mo Mo N Mo Mo N Mo Mo N Mo Mo N Mo Mo N Mo Mo N Mo Mo N Mo Mo N Mo Mo N Mo Mo N Mo Mo N Mo Mo N Mo Mo N Mo Mo N Mo", "substrate_atoms": 105, "positions_from_the_learned_potential_A": [[-7.12, 2.06, 6.85], [-7.13, -0.01, 7.64], [-5.34, 1.03, 8.38], [-7.12, -0.0, 9.78], [-5.35, 1.03, 10.52], [-7.12, 2.06, 11.25], [-5.34, 1.03, 12.72], [-7.12, 2.06, 13.44], [-7.12, 0.0, 14.17], [-7.12, 2.06, 15.62], [-7.12, 0.0, 16.35], [-5.34, 1.03, 17.08], [-7.12, 0.0, 18.53], [-5.34, 1.03, 19.26], [-7.12, 2.06, 19.99], [-5.33, 1.02, 21.48], [-7.11, 2.06, 22.13], [-7.11, -0.02, 22.89], [-7.12, 2.02, 24.35], [-7.08, -0.0, 24.99], [-5.24, 0.95, 25.88], [-3.56, 2.06, 6.85], [-3.57, -0.01, 7.64], [-1.78, 1.03, 8.38], [-3.56, -0.0, 9.78], [-1.79, 1.03, 10.52], [-3.56, 2.06, 11.25], [-1.78, 1.03, 12.72], [-3.56, 2.06, 13.44], [-3.56, 0.0, 14.17], [-3.56, 2.06, 15.62], [-3.56, 0.0, 16.35], [-1.78, 1.03, 17.08], [-3.56, 0.0, 18.53], [-1.78, 1.03, 19.26], [-3.56, 2.06, 19.99], [-1.79, 1.02, 21.46], [-3.56, 2.05, 22.12], [-3.52, -0.03, 22.98], [-3.56, 2.02, 24.37], [-3.53, -0.07, 25.09], [-1.72, 1.08, 25.84], [-5.34, -1.03, 6.85], [-5.35, 3.08, 7.64], [-3.56, 4.11, 8.38], [-5.34, 3.08, 9.78], [-3.57, 4.11, 10.52], [-5.34, -1.03, 11.25], [-3.56, 4.11, 12.72], [-5.34, -1.03, 13.44], [-5.34, 3.09, 14.17], [-5.34, -1.03, 15.62], [-5.34, 3.09, 16.35], [-3.56, 4.11, 17.08], [-5.34, 3.09, 18.53], [-3.56, 4.11, 19.26], [-5.34, -1.03, 19.99], [-3.57, 4.11, 21.47], [-5.34, -1.04, 22.13], [-5.33, 3.08, 22.95], [-5.36, -1.04, 24.35], [-5.39, 3.04, 25.05], [-3.72, 4.04, 25.88], [-8.9, -1.03, 6.85], [-0.0, 6.16, 7.64], [-7.12, -2.06, 8.38], [-8.91, 3.08, 9.78], [-7.13, -2.06, 10.52], [-0.0, 2.06, 11.25], [-7.12, -2.06, 12.72], [0.0, 2.06, 13.44], [-0.0, 0.0, 14.17], [0.0, 2.06, 15.62], [-0.0, 0.0, 16.35], [-7.12, -2.06, 17.08], [-0.0, 0.0, 18.53], [-7.12, -2.06, 19.26], [0.0, 2.06, 19.99], [-7.13, -2.07, 21.48], [-0.01, 2.08, 22.14], [-0.02, 0.09, 23.0], [-0.02, 2.29, 24.42], [-0.0, 0.05, 25.09], [-7.18, -2.01, 25.81], [-1.78, 5.14, 6.85], [-1.78, 3.08, 7.64], [-8.9, 1.03, 8.38], [-1.78, 3.08, 9.78], [-0.01, 4.11, 10.52], [-1.78, 5.14, 11.25], [-0.0, 4.11, 12.72], [-1.78, 5.14, 13.44], [-1.78, 3.09, 14.17], [-1.78, 5.14, 15.62], [-1.78, 3.09, 16.35], [-0.0, 4.11, 17.08], [-1.78, 3.09, 18.53], [0.0, 4.11, 19.26], [-1.78, 5.14, 19.99], [-8.9, 1.07, 21.51], [-1.79, 5.15, 22.13], [-1.82, 3.08, 22.9], [-1.74, 5.06, 24.46], [-1.89, 3.03, 25.02], [-8.72, 1.37, 26.16], [-8.8, -0.4, 37.67], [-7.33, -1.95, 37.95], [-8.7, 2.57, 37.62], [-1.35, 1.09, 35.92], [-8.75, -0.48, 35.68], [-1.35, 4.16, 35.8], [-8.76, 2.62, 33.9], [-1.33, 1.07, 33.8], [-8.76, -0.46, 33.62], [-7.27, -2.0, 32.06], [-8.82, 2.68, 31.83], [-7.34, 1.11, 31.74], [-8.79, -0.43, 29.87], [-7.31, -1.96, 30.03], [-8.82, 2.74, 29.72], [-1.4, 1.09, 27.98], [-8.85, -0.43, 27.84], [-1.28, 4.35, 27.91], [-5.83, 2.68, 37.67], [-4.36, 1.13, 37.95], [-5.74, -0.52, 37.62], [-7.29, 1.09, 35.92], [-5.78, 2.6, 35.68], [-7.29, -2.01, 35.8], [-5.79, -0.47, 33.9], [-7.27, 1.07, 33.8], [-5.79, 2.62, 33.62], [-4.29, 1.06, 32.03], [-5.85, -0.4, 31.81], [-4.36, 4.22, 31.73], [-5.82, 2.69, 29.78], [-4.36, 1.12, 30.0], [-5.85, -0.42, 29.69], [-7.48, 1.22, 27.99], [-5.88, 2.75, 27.66], [-7.39, -1.98, 27.93], [-2.87, -0.4, 37.67], [-1.4, 4.22, 37.95], [-2.77, 2.57, 37.62], [-4.32, 4.18, 35.92], [-2.81, -0.48, 35.68], [-4.32, 1.08, 35.8], [-2.82, 2.62, 33.9], [-4.3, 4.16, 33.8], [-2.82, -0.46, 33.62], [-1.32, 4.14, 32.01], [-2.89, 2.69, 31.81], [-1.4, 1.15, 31.76], [-2.87, -0.43, 29.76], [-1.43, 4.19, 29.96], [-2.92, 2.67, 29.66], [-4.22, 4.16, 27.98], [-2.95, -0.35, 27.66], [-4.6, 1.12, 27.93]], "relaxed_positions_A": [[-7.12, 2.06, 6.85], [-7.13, -0.01, 7.64], [-5.34, 1.03, 8.38], [-7.12, -0.0, 9.78], [-5.35, 1.03, 10.52], [-7.12, 2.06, 11.25], [-5.34, 1.03, 12.72], [-7.12, 2.06, 13.44], [-7.12, 0.0, 14.17], [-7.12, 2.06, 15.62], [-7.12, 0.0, 16.35], [-5.34, 1.03, 17.08], [-7.12, 0.0, 18.53], [-5.34, 1.03, 19.26], [-7.12, 2.06, 19.99], [-5.32, 1.05, 21.46], [-7.11, 2.04, 22.16], [-7.13, -0.03, 22.78], [-7.13, 1.95, 24.33], [-7.09, 0.02, 25.21], [-5.15, 1.03, 25.8], [-3.56, 2.06, 6.85], [-3.57, -0.01, 7.64], [-1.78, 1.03, 8.38], [-3.56, -0.0, 9.78], [-1.79, 1.03, 10.52], [-3.56, 2.06, 11.25], [-1.78, 1.03, 12.72], [-3.56, 2.06, 13.44], [-3.56, 0.0, 14.17], [-3.56, 2.06, 15.62], [-3.56, 0.0, 16.35], [-1.78, 1.03, 17.08], [-3.56, 0.0, 18.53], [-1.78, 1.03, 19.26], [-3.56, 2.06, 19.99], [-1.8, 0.99, 21.43], [-3.53, 2.05, 22.16], [-3.55, -0.04, 22.97], [-3.52, 2.07, 24.31], [-3.53, -0.1, 25.11], [-1.7, 1.04, 25.77], [-5.34, -1.03, 6.85], [-5.35, 3.08, 7.64], [-3.56, 4.11, 8.38], [-5.34, 3.08, 9.78], [-3.57, 4.11, 10.52], [-5.34, -1.03, 11.25], [-3.56, 4.11, 12.72], [-5.34, -1.03, 13.44], [-5.34, 3.09, 14.17], [-5.34, -1.03, 15.62], [-5.34, 3.09, 16.35], [-3.56, 4.11, 17.08], [-5.34, 3.09, 18.53], [-3.56, 4.11, 19.26], [-5.34, -1.03, 19.99], [-3.57, 4.11, 21.45], [-5.38, -1.02, 22.19], [-5.35, 3.1, 22.95], [-5.41, -0.98, 24.36], [-5.4, 3.03, 25.03], [-3.78, 4.05, 25.83], [-8.9, -1.03, 6.85], [-0.0, 6.16, 7.64], [-7.12, -2.06, 8.38], [-8.91, 3.08, 9.78], [-7.13, -2.06, 10.52], [-0.0, 2.06, 11.25], [-7.12, -2.06, 12.72], [0.0, 2.06, 13.44], [0.0, 0.0, 14.17], [0.0, 2.06, 15.62], [0.0, 0.0, 16.35], [-7.12, -2.06, 17.08], [0.0, 0.0, 18.53], [-7.12, -2.06, 19.26], [0.0, 2.06, 19.99], [-7.12, -2.11, 21.43], [0.02, 2.1, 22.2], [-0.01, 0.12, 23.01], [0.01, 2.34, 24.43], [-0.01, 0.04, 25.09], [-7.19, -2.07, 25.75], [-1.78, 5.14, 6.85], [-1.78, 3.08, 7.64], [-8.9, 1.03, 8.38], [-1.78, 3.08, 9.78], [-0.01, 4.11, 10.52], [-1.78, 5.14, 11.25], [0.0, 4.11, 12.72], [-1.78, 5.14, 13.44], [-1.78, 3.09, 14.17], [-1.78, 5.14, 15.62], [-1.78, 3.09, 16.35], [0.0, 4.11, 17.08], [-1.78, 3.09, 18.53], [0.0, 4.11, 19.26], [-1.78, 5.14, 19.99], [-8.91, 1.12, 21.47], [-1.8, 5.14, 22.17], [-1.78, 3.06, 22.83], [-1.76, 5.04, 24.39], [-1.87, 3.04, 25.08], [-8.8, 1.36, 26.14], [-8.93, -0.33, 37.63], [-7.46, -1.89, 37.92], [-8.83, 2.63, 37.58], [-1.47, 1.16, 35.88], [-8.87, -0.42, 35.65], [-1.47, 4.23, 35.76], [-8.88, 2.68, 33.86], [-1.45, 1.14, 33.77], [-8.88, -0.4, 33.58], [-7.41, -1.92, 32.0], [-8.89, 2.69, 31.77], [-7.41, 1.13, 31.67], [-8.91, -0.43, 29.91], [-7.39, -1.93, 29.96], [-8.91, 2.79, 29.67], [-1.5, 1.15, 27.93], [-8.91, -0.47, 27.86], [-1.34, 4.33, 27.84], [-5.96, 2.75, 37.63], [-4.49, 1.2, 37.92], [-5.86, -0.45, 37.58], [-7.41, 1.16, 35.88], [-5.9, 2.67, 35.65], [-7.41, -1.94, 35.76], [-5.91, -0.4, 33.86], [-7.39, 1.14, 33.77], [-5.91, 2.69, 33.58], [-4.44, 1.14, 31.98], [-5.91, -0.4, 31.75], [-4.43, 4.23, 31.68], [-5.92, 2.73, 29.76], [-4.43, 1.15, 29.92], [-5.89, -0.43, 29.64], [-7.51, 1.14, 27.96], [-5.91, 2.69, 27.65], [-7.32, -1.96, 27.88], [-2.99, -0.33, 37.63], [-1.52, 4.28, 37.92], [-2.89, 2.63, 37.58], [-4.44, 4.24, 35.88], [-2.93, -0.42, 35.65], [-4.44, 1.14, 35.76], [-2.94, 2.68, 33.86], [-4.42, 4.22, 33.77], [-2.94, -0.4, 33.58], [-1.45, 4.21, 31.97], [-2.96, 2.69, 31.75], [-1.46, 1.17, 31.68], [-2.92, -0.4, 29.69], [-1.48, 4.23, 29.91], [-2.97, 2.67, 29.61], [-4.31, 4.19, 27.94], [-3.0, -0.37, 27.57], [-4.58, 1.11, 27.86]], "largest_force_eV_per_A": 0.076}, "run_times": ["structure search with the learned potential PET-MAD and D3 (159 atoms): 338 s on 16 vCPUs (AMD EPYC).", "r²SCAN+rVV10 potentials and edges of a bulk crystal in our DFT code (3 atoms): 7 s on 16 vCPUs (Intel Xeon).", "HSE06 band edges of a bulk crystal in our DFT code (3 atoms): 8 s on 16 vCPUs (Intel Xeon).", "r²SCAN+rVV10 relaxation of a slab in our DFT code, 3 runs (54 to 159 atoms): 58 to 1,887 s each on 16 vCPUs (AMD EPYC, Intel Xeon).", "r²SCAN+rVV10 single point of a slab in our DFT code, 3 runs (54 to 159 atoms): 83 to 1,014 s each on 16 vCPUs (AMD EPYC, Intel Xeon)."]}